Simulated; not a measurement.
{"formula": "K3Sr3AlP4", "space_group": "P6_3mc", "property": "Bader charges", "method": {"name": "r²SCAN+rVV10, with Bader's analysis of the density", "program": "our DFT code", "known_error": "In our tests on over 100 crystals, our DFT code's and VASP's mean charges of an element differed by 0.01 e in the median, and by about 0.3 e at most, in perchlorates, where our DFT code's match a calculation with all the electrons."}, "notes": ["A Bader charge is not an oxidation state: in a salt it's usually smaller, and in an alloy it also counts how the atoms share the space.", "Our own script averages the atoms' charges, and gives any maximum of the density on a bond between two like atoms of a non-metal or metalloid to those atoms.", "The remaining notes are on the crystal's structure and ground state.", "The gap in r²SCAN+rVV10 is typically 20 to 30% too narrow, by our tests."], "structure": {"cell": {"a": 9.904, "c": 7.391}, "sites": [["K", "6c", 0.1347, 0.8653, 0], ["Sr", "6c", 0.4738, 0.5262, 0.3201], ["Al", "2b", "1/3", "2/3", 0.7009], ["P", "2b", "1/3", "2/3", 0.0352], ["P", "6c", 0.2013, 0.7987, 0.5945]], "relaxed_in": "r²SCAN+rVV10", "starting_structure": "a guess, made by putting other elements into another crystal's structure, and relaxing or resizing it with learned potentials"}, "values": {"mean_charges_e": {"K": 0.72, "Sr": 1.41, "Al": 2.08, "P": -2.12}, "mean_basin_volumes_Å3": {"K": 23.3, "Sr": 21.0, "Al": 6.6, "P": 42.8}}, "ground_state": {"method": "r²SCAN+rVV10", "program": "our DFT code", "energy_above_hull_meV_per_atom": 0, "magnetic_order": "none"}, "run_times": {"this_property": ["Our DFT code, r²SCAN+rVV10 single point with Bader charges (22 atoms, 80 k-points): 19 s on 16 vCPUs (Intel Xeon)."]}}